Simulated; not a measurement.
{"material": "R-3m Ba₃As₂O₈(0001) on P-3m1 SnSe₂(0001)", "family": "junctions of semiconductors and insulators", "design": {"substrate": "SnSe2", "film": "Ba3As2O8", "fit": 1}, "method": "One abrupt interface between two stoichiometric slabs in vacuum, at 0 K, with the film strained to the substrate. Indices are on the axes of each space group's standard setting. Each crystal was relaxed beforehand in r²SCAN+rVV10 in VASP. The learned potential PET-MAD ranked its faces and endings, and with D3 chose the arrangement, and but for magnetic metals and some other magnets set the film's thinning and inner displacements and each slab's far face, which DFT holds as they are. r²SCAN+rVV10 in our DFT code (PAW, 480 eV, dipole correction) relaxed up to 6 Å on each side of the interface, and the same atoms of each slab alone, for up to three pairs of endings. The values are those of the pair with the highest work of separation less the cost of its two cuts, which is the potential's less what the bare slabs gain in DFT. Band edges are those of the unstrained bulk crystals in HSE06, plus any spin–orbit shift from r²SCAN in VASP, lined up by the atoms' potentials in each slab's middle, and followed to the interface along any field there.", "check_against_measurements": {"summary": "The valence offsets were compared with published measurements on 103 pairs, whatever face was measured, and the conduction offsets on 40, many of them derived from measured gaps. They were 0.91 and 0.93 eV off (root mean square). Half of the valence offsets were within 0.38 eV, but 19 missed by over 1 eV, and the worst by 3.9 eV. Sorted afterwards, those with a face that is said to be made neutral by a partly filled plane, or with a warning of a field, did no better than predicting no change, and those with a gap of over 6 eV were about 1.2 eV off. The work and the dipole are unchecked. About a fifth of the library was added after this comparison: most of its magnets, ordered alloys and semimetals, every crystal of over 24 atoms, and those with Pr, Nd or a noble gas.", "properties": {"valence offset": {"bar": "missed, with a mean error in a change of 0.92 eV, against a bar of 0.35 and 1.76 for predicting no change", "least_change_taken_as_resolved": "0.95 eV"}, "conduction offset": {"bar": "missed, with a mean error in a change of 0.70 eV, against a bar of 0.35 and 1.42 for predicting no change", "least_change_taken_as_resolved": "0.95 eV"}}}, "known_limit": "Our DFT code often warns that a k-mesh, which is shifted off Γ, lacks the crystal's symmetry. For 107 bulk crystals with that warning, the HSE06 gaps were within 0.1 eV of VASP's. Its effect on the slabs is untested.", "warnings": ["Nothing tests how far the two crystals would react in time, or whether this interface could be grown. Other faces, endings or oxygen contents can give very different values."], "substrate": {"formula": "SnSe2", "space_group": "P-3m1", "lattice_lengths_A": [3.835, 3.835, 6.22], "face": "(0001)", "cells_in_the_ending": 1, "outer_planes_before_relaxing": "Se, Sn at 1.6 Å", "on_the_relaxed_bare_face": "each element's outermost atom lies at a depth of 0.0 Å for Se and 1.6 Å for Sn", "hse06_gap_eV": 1.27, "r2scan_rvv10_gap_without_spin_orbit_coupling_eV": 0.89, "spin_orbit_coupling_included": true, "bare_ionisation_energy_eV": 6.45, "bare_electron_affinity_eV": 5.18}, "film": {"formula": "Ba3As2O8", "space_group": "R-3m", "lattice_lengths_A": [5.752, 5.752, 21.204], "face": "(0001)", "cells_in_the_ending": 1, "outer_planes_before_relaxing": "Ba, O₃ at 0.6 Å, As at 1.1 Å, BaO₂ at 2.7 Å", "on_the_relaxed_bare_face": "each element's outermost atom lies at a depth of 0.0 Å for Ba, 0.4 Å for O and 1.0 Å for As", "note": "The lattice lengths are the unstrained crystal's, and the bare levels the strained film's.", "hse06_gap_eV": 6.27, "r2scan_rvv10_gap_without_spin_orbit_coupling_eV": 5.1, "spin_orbit_coupling_included": true, "bare_ionisation_energy_eV": 5.79, "bare_electron_affinity_eV": -0.48}, "fit": "3 cells of Ba₃As₂O₈(0001) on 7 of SnSe₂(0001), with [10-10] along [5-4-10], in 89.1 Å² and 201 atoms; the film is strained by +1.8% and +1.8% in the plane and −0.8% along its normal", "values": {"valence_offset_eV": 0.02, "conduction_offset_eV": 5.02, "work_of_separation_J_per_m2": 0.25, "shortest_distance_across_A": 3.38, "interface_dipole_eV": -0.64, "alignment": "between types I and II, as the two valence edges are nearly level"}, "standard_errors": {}, "definitions": {"valence_offset_eV": "The film's valence edge less the substrate's.", "conduction_offset_eV": "The film's conduction edge less the substrate's.", "work_of_separation_J_per_m2": "The energy to part the interface into two relaxed slabs, with the film still strained.", "shortest_distance_across_A": "The shortest distance between an atom of the substrate and one of the film.", "interface_dipole_eV": "How far joining raises the film's levels against the substrate's, from where a common vacuum level puts them."}, "search": ["the learned potential PET-MAD, with D3's dispersion, relaxed 32 placings, and has a work of separation of 0.35 J/m² for this one", "SnSe₂ ends, before relaxing and in one cell of its face, in Se, Sn at 1.6 Å", "Ba₃As₂O₈ ends, before relaxing and in one cell of its face, in Ba, O₃ at 0.6 Å, As at 1.1 Å, BaO₂ at 2.7 Å"], "other_endings": [], "bonding": "shortest distance across 3.38 Å (Ba–Se, the film's atom first); contacts within 1.17 times their covalent radii and 0.7 Å of both atoms' shortest: Ba–Se 5.6 per nm² at 3.38–3.90 Å", "structure": {"cell_A": [[-1.917, 9.962, 0.0], [-7.669, -6.642, 0.0], [0.0, 0.0, 57.6]], "symbols": "Se Sn Se Se Sn Se Se Sn Se Se Sn Se Se Sn Se Se Sn Se Se Sn Se Se Sn Se Se Sn Se Se Sn Se Se Sn Se Se Sn Se Se Sn Se Se Sn Se Se Sn Se Se Sn Se Se Sn Se Se Sn Se Se Sn Se Se Sn Se Se Sn Se Se Sn Se Se Sn Se Se Sn Se Se Sn Se Se Sn Se Se Sn Se Se Sn Se Ba O O O As O Ba O As O O O Ba Ba O O O As O Ba O As O O O Ba Ba O O O As O Ba O As O O O Ba Ba O O O As O Ba O As O O O Ba Ba O O O As O Ba O As O O O Ba Ba O O O As O Ba O As O O O Ba Ba O O O As O Ba O As O O O Ba Ba O O O As O Ba O As O O O Ba Ba O O O As O Ba O As O O O Ba", "substrate_atoms": 84, "positions_from_the_learned_potential_A": [[-3.83, -2.21, 6.8], [-5.74, -3.32, 8.37], [-5.75, -1.1, 9.95], [-3.83, -2.21, 12.98], [-5.75, -3.32, 14.55], [-5.75, -1.11, 16.13], [-3.83, -2.21, 19.2], [-5.75, -3.32, 20.78], [-5.75, -1.11, 22.35], [-3.82, -2.19, 25.39], [-5.77, -3.31, 26.87], [-5.76, -1.13, 28.5], [-5.74, 1.11, 6.8], [-7.66, 0.0, 8.37], [-7.66, 2.22, 9.95], [-5.75, 1.11, 12.98], [-7.67, 0.0, 14.55], [-7.67, 2.21, 16.13], [-5.75, 1.11, 19.2], [-7.67, 0.0, 20.78], [-7.67, 2.21, 22.35], [-5.75, 1.09, 25.38], [-7.68, 0.01, 26.94], [-7.67, 2.21, 28.54], [-1.91, 1.11, 6.8], [-3.83, 0.0, 8.37], [-3.83, 2.22, 9.95], [-1.92, 1.11, 12.98], [-3.83, 0.0, 14.55], [-3.83, 2.21, 16.13], [-1.92, 1.11, 19.2], [-3.83, 0.0, 20.78], [-3.83, 2.21, 22.35], [-1.92, 1.12, 25.39], [-3.82, 0.02, 26.96], [-3.84, 2.21, 28.56], [-3.83, 4.43, 6.8], [-5.74, 3.32, 8.37], [-5.75, 5.54, 9.95], [-3.83, 4.43, 12.98], [-5.75, 3.32, 14.55], [-5.75, 5.53, 16.13], [-3.83, 4.43, 19.2], [-5.75, 3.32, 20.78], [-5.75, 5.53, 22.35], [-3.84, 4.42, 25.39], [-5.75, 3.29, 26.93], [-5.78, 5.54, 28.45], [-7.66, 4.43, 6.8], [-9.58, 3.32, 8.37], [-7.66, -4.42, 9.95], [-7.67, 4.43, 12.98], [0.0, 0.0, 14.55], [-7.67, -4.43, 16.13], [-7.67, 4.43, 19.2], [0.0, 0.0, 20.78], [-7.67, -4.43, 22.35], [-7.68, 4.41, 25.38], [-0.02, 0.0, 26.95], [-7.66, -4.42, 28.52], [-7.66, -2.21, 6.8], [-1.91, 3.32, 8.37], [-1.91, 5.54, 9.95], [-7.67, -2.21, 12.98], [-1.92, 3.32, 14.55], [-1.92, 5.53, 16.13], [-7.67, -2.21, 19.2], [-1.92, 3.32, 20.78], [-1.92, 5.53, 22.35], [-7.7, -2.21, 25.38], [-1.94, 3.32, 26.97], [-1.93, 5.54, 28.55], [-1.91, 7.75, 6.8], [-3.83, 6.64, 8.37], [-1.91, -1.1, 9.95], [-1.92, 7.75, 12.98], [-3.83, 6.64, 14.55], [-1.92, -1.11, 16.13], [-1.92, 7.75, 19.2], [-3.83, 6.64, 20.78], [-1.92, -1.11, 22.35], [-1.92, 7.76, 25.38], [-3.81, 6.63, 26.93], [-1.92, -1.1, 28.54], [-3.8, -1.19, 50.8], [-8.75, 0.35, 50.35], [-3.84, 6.77, 50.35], [-2.65, 9.27, 50.35], [-2.52, 7.67, 49.76], [-3.8, -1.18, 48.37], [-5.08, 5.46, 48.3], [-2.52, 7.67, 48.07], [-3.8, -1.18, 46.68], [-3.33, 5.04, 46.13], [-6.32, 4.16, 46.13], [-3.67, -2.78, 46.13], [-2.52, 7.68, 45.54], [-5.08, 5.46, 43.95], [-2.35, -1.87, 43.36], [-8.96, 2.34, 43.36], [-2.01, 5.95, 43.36], [-3.8, -1.18, 42.78], [-5.08, 5.46, 41.39], [-2.52, 7.67, 41.24], [-1.89, 4.35, 41.09], [-5.08, 5.46, 39.7], [-4.61, -3.82, 39.12], [-3.76, 6.37, 39.12], [-4.95, 3.86, 39.12], [-3.8, -1.18, 38.53], [-2.52, 7.67, 36.94], [-3.57, 4.9, 36.4], [-6.32, 4.44, 36.41], [-3.43, -2.92, 36.39], [-5.08, 5.46, 35.85], [-2.48, 7.7, 34.47], [-3.83, -1.14, 34.17], [-5.08, 5.43, 34.17], [-2.52, 7.68, 32.77], [-2.07, -1.65, 32.22], [-8.92, 1.99, 32.16], [-2.34, 6.1, 32.21], [-5.02, 5.47, 31.72], [-7.64, 3.24, 50.8], [-3.0, 1.46, 50.35], [-5.75, 1.24, 50.35], [-4.57, 3.73, 50.35], [-4.44, 2.14, 49.76], [-7.63, 3.25, 48.37], [-7.0, -0.07, 48.3], [-4.44, 2.14, 48.07], [-7.64, 3.25, 46.68], [-5.25, -0.49, 46.13], [-8.23, -1.38, 46.13], [-7.51, 1.65, 46.13], [-4.44, 2.14, 45.54], [-7.0, -0.07, 43.95], [-6.19, 2.56, 43.36], [-3.2, 3.45, 43.36], [-3.93, 0.42, 43.36], [-7.64, 3.25, 42.78], [-7.0, -0.08, 41.39], [-4.44, 2.14, 41.24], [-3.8, -1.18, 41.09], [-7.0, -0.07, 39.7], [-8.44, 0.61, 39.12], [-5.68, 0.84, 39.12], [-6.87, -1.67, 39.12], [-7.64, 3.25, 38.53], [-4.44, 2.14, 36.94], [-5.5, -0.64, 36.39], [-8.24, -1.09, 36.39], [-7.26, 1.51, 36.39], [-7.0, -0.07, 35.82], [-4.46, 2.08, 34.44], [-7.63, 3.26, 34.17], [-7.0, -0.08, 34.14], [-4.44, 2.13, 32.74], [-5.88, 2.83, 32.17], [-3.13, 3.06, 32.2], [-4.31, 0.55, 32.13], [-7.04, -0.05, 31.64], [-1.88, 4.35, 50.8], [-4.92, -4.08, 50.35], [-7.67, -4.3, 50.35], [-6.49, -1.8, 50.35], [-6.36, -3.39, 49.76], [-1.88, 4.35, 48.37], [-1.25, 1.03, 48.3], [-6.35, -3.4, 48.07], [-1.88, 4.35, 46.68], [-7.17, -6.03, 46.13], [-2.48, -0.27, 46.13], [-1.76, 2.76, 46.13], [-6.36, -3.39, 45.54], [-1.24, 1.03, 43.95], [-8.11, -2.98, 43.36], [-5.12, -2.09, 43.36], [-7.76, 4.84, 43.36], [-1.88, 4.35, 42.78], [-1.25, 1.03, 41.39], [-6.36, -3.39, 41.24], [-7.64, 3.25, 41.09], [-1.25, 1.03, 39.7], [-2.69, 1.72, 39.12], [-7.6, -4.7, 39.12], [-1.12, -0.56, 39.12], [-1.88, 4.35, 38.53], [-6.36, -3.39, 36.94], [-7.41, -6.17, 36.38], [-2.49, 0.0, 36.39], [-1.52, 2.61, 36.39], [-1.25, 1.03, 35.82], [-6.42, -3.39, 34.44], [-1.83, 4.33, 34.17], [-1.28, 1.02, 34.14], [-6.37, -3.4, 32.73], [-7.78, -2.67, 32.13], [-5.02, -2.53, 32.2], [-6.28, -4.99, 32.18], [-1.25, 0.99, 31.64]], "relaxed_positions_A": [[-3.83, -2.21, 6.8], [-5.74, -3.32, 8.37], [-5.75, -1.1, 9.95], [-3.83, -2.21, 12.98], [-5.75, -3.32, 14.55], [-5.75, -1.11, 16.13], [-3.83, -2.21, 19.2], [-5.75, -3.32, 20.78], [-5.75, -1.11, 22.35], [-3.82, -2.19, 25.4], [-5.77, -3.31, 26.9], [-5.75, -1.14, 28.54], [-5.74, 1.11, 6.8], [-7.66, 0.0, 8.37], [-7.66, 2.22, 9.95], [-5.75, 1.11, 12.98], [-7.67, 0.0, 14.55], [-7.67, 2.21, 16.13], [-5.75, 1.11, 19.2], [-7.67, 0.0, 20.78], [-7.67, 2.21, 22.35], [-5.75, 1.09, 25.41], [-7.67, 0.0, 26.99], [-7.66, 2.21, 28.58], [-1.91, 1.11, 6.8], [-3.83, 0.0, 8.37], [-3.83, 2.22, 9.95], [-1.92, 1.11, 12.98], [-3.83, 0.0, 14.55], [-3.83, 2.21, 16.13], [-1.92, 1.11, 19.2], [-3.83, 0.0, 20.78], [-3.83, 2.21, 22.35], [-1.92, 1.11, 25.42], [-3.82, 0.01, 27.01], [-3.84, 2.21, 28.61], [-3.83, 4.43, 6.8], [-5.74, 3.32, 8.37], [-5.75, 5.54, 9.95], [-3.83, 4.43, 12.98], [-5.75, 3.32, 14.55], [-5.75, 5.53, 16.13], [-3.83, 4.43, 19.2], [-5.75, 3.32, 20.78], [-5.75, 5.53, 22.35], [-3.83, 4.41, 25.41], [-5.75, 3.29, 26.98], [-5.78, 5.54, 28.47], [-7.66, 4.43, 6.8], [-9.58, 3.32, 8.37], [-7.66, -4.42, 9.95], [-7.67, 4.43, 12.98], [0.0, 0.0, 14.55], [-7.67, -4.43, 16.13], [-7.67, 4.43, 19.2], [0.0, 0.0, 20.78], [-7.67, -4.43, 22.35], [-7.68, 4.4, 25.4], [-0.01, -0.0, 27.0], [-7.65, -4.42, 28.55], [-7.66, -2.21, 6.8], [-1.91, 3.32, 8.37], [-1.91, 5.54, 9.95], [-7.67, -2.21, 12.98], [-1.92, 3.32, 14.55], [-1.92, 5.53, 16.13], [-7.67, -2.21, 19.2], [-1.92, 3.32, 20.78], [-1.92, 5.53, 22.35], [-7.7, -2.21, 25.4], [-1.93, 3.31, 27.03], [-1.93, 5.54, 28.59], [-1.91, 7.75, 6.8], [-3.83, 6.64, 8.37], [-1.91, -1.1, 9.95], [-1.92, 7.75, 12.98], [-3.83, 6.64, 14.55], [-1.92, -1.11, 16.13], [-1.92, 7.75, 19.2], [-3.83, 6.64, 20.78], [-1.92, -1.11, 22.35], [-1.91, 7.75, 25.41], [-3.82, 6.63, 26.96], [-1.91, -1.12, 28.58], [-3.8, -1.19, 50.81], [-8.75, 0.35, 50.36], [-3.84, 6.77, 50.36], [-2.65, 9.26, 50.36], [-2.52, 7.67, 49.78], [-3.8, -1.18, 48.38], [-5.08, 5.46, 48.31], [-2.52, 7.67, 48.08], [-3.8, -1.18, 46.69], [-3.33, 5.04, 46.14], [-6.32, 4.16, 46.14], [-3.67, -2.78, 46.14], [-2.53, 7.67, 45.55], [-5.08, 5.46, 43.96], [-2.36, -1.87, 43.37], [-8.96, 2.34, 43.37], [-2.01, 5.95, 43.37], [-3.8, -1.18, 42.79], [-5.08, 5.46, 41.4], [-2.52, 7.67, 41.25], [-1.89, 4.35, 41.1], [-5.08, 5.46, 39.71], [-4.61, -3.82, 39.13], [-3.76, 6.37, 39.13], [-4.95, 3.86, 39.13], [-3.8, -1.18, 38.54], [-2.52, 7.67, 36.95], [-3.57, 4.89, 36.38], [-6.33, 4.44, 36.4], [-3.43, -2.91, 36.37], [-5.08, 5.46, 35.85], [-2.47, 7.7, 34.42], [-3.84, -1.15, 34.19], [-5.1, 5.43, 34.17], [-2.51, 7.69, 32.73], [-2.08, -1.68, 32.17], [-8.93, 2.01, 32.11], [-2.31, 6.1, 32.16], [-5.02, 5.47, 31.76], [-7.64, 3.24, 50.81], [-3.0, 1.46, 50.36], [-5.76, 1.24, 50.36], [-4.57, 3.73, 50.36], [-4.44, 2.14, 49.78], [-7.64, 3.24, 48.38], [-7.0, -0.08, 48.31], [-4.44, 2.14, 48.08], [-7.64, 3.24, 46.69], [-5.25, -0.5, 46.14], [-8.24, -1.38, 46.14], [-7.51, 1.65, 46.14], [-4.44, 2.14, 45.55], [-7.0, -0.08, 43.96], [-6.19, 2.56, 43.37], [-3.21, 3.45, 43.37], [-3.93, 0.41, 43.37], [-7.64, 3.25, 42.79], [-7.0, -0.08, 41.4], [-4.44, 2.14, 41.25], [-3.8, -1.18, 41.1], [-7.0, -0.08, 39.71], [-8.44, 0.61, 39.13], [-5.68, 0.83, 39.13], [-6.87, -1.67, 39.13], [-7.64, 3.25, 38.54], [-4.44, 2.14, 36.95], [-5.5, -0.64, 36.38], [-8.24, -1.09, 36.37], [-7.26, 1.52, 36.36], [-7.0, -0.07, 35.83], [-4.46, 2.08, 34.39], [-7.63, 3.26, 34.19], [-6.99, -0.09, 34.14], [-4.44, 2.13, 32.7], [-5.9, 2.77, 32.11], [-3.16, 3.1, 32.15], [-4.25, 0.56, 32.08], [-7.03, -0.04, 31.69], [-1.89, 4.35, 50.81], [-4.92, -4.08, 50.36], [-7.67, -4.3, 50.36], [-6.49, -1.81, 50.36], [-6.36, -3.4, 49.78], [-1.88, 4.35, 48.38], [-1.25, 1.03, 48.31], [-6.36, -3.4, 48.08], [-1.89, 4.35, 46.69], [-7.17, -6.03, 46.14], [-2.48, -0.27, 46.14], [-1.76, 2.75, 46.14], [-6.36, -3.4, 45.55], [-1.25, 1.03, 43.96], [-8.11, -2.98, 43.37], [-5.12, -2.09, 43.37], [-7.76, 4.84, 43.37], [-1.89, 4.35, 42.79], [-1.25, 1.03, 41.4], [-6.36, -3.4, 41.25], [-7.64, 3.24, 41.1], [-1.25, 1.03, 39.71], [-2.69, 1.72, 39.13], [-7.6, -4.7, 39.13], [-1.12, -0.57, 39.13], [-1.89, 4.35, 38.54], [-6.36, -3.4, 36.95], [-7.41, -6.17, 36.36], [-2.49, 0.01, 36.37], [-1.51, 2.62, 36.37], [-1.25, 1.03, 35.83], [-6.42, -3.39, 34.38], [-1.83, 4.33, 34.2], [-1.26, 1.04, 34.14], [-6.37, -3.4, 32.69], [-7.8, -2.72, 32.08], [-5.05, -2.49, 32.14], [-6.22, -4.99, 32.12], [-1.27, 1.0, 31.7]], "largest_force_eV_per_A": 0.02}, "run_times": ["structure search with the learned potential PET-MAD and D3 (201 atoms): 457 s on 16 vCPUs (AMD EPYC).", "r²SCAN+rVV10 potentials and edges of a bulk crystal in our DFT code, 2 runs (3 to 13 atoms): 5 to 8 s each on 16 vCPUs (AMD EPYC, Intel Xeon).", "HSE06 band edges of a bulk crystal in our DFT code, 2 runs (3 to 13 atoms): 6 to 15 s each on 16 vCPUs (AMD EPYC).", "r²SCAN+rVV10 relaxation of a slab in our DFT code, 3 runs (84 to 201 atoms): 26 to 812 s each on 16 vCPUs (AMD EPYC, Intel Xeon).", "r²SCAN+rVV10 single point of a slab in our DFT code (201 atoms): 412 s on 60 vCPUs (Intel Xeon).", "r²SCAN+rVV10 single point of a slab in our DFT code, 2 runs (84 to 117 atoms): 81 to 253 s each on 16 vCPUs (AMD EPYC, Intel Xeon)."]}